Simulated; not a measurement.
{"material": "amorphous Ge₂₄As₁₉Si₁₃Se₃₄.₃Te₉.₇", "family": "chalcogenide glasses", "design": {"Ge": 24, "As": 19, "Sb": 0, "Si": 13, "Ga": 0, "chalcogens": {"Se": 78, "Te": 22}}, "nominal_atomic_percent": {"Ge": 24, "As": 19, "Si": 13, "Se": 34.32, "Te": 9.68}, "method": "One small cell of this glass, which a learned potential quenched from the melt. r²SCAN-D3 in the DFT code relaxed the atoms without spin, in a cell whose volume the potential had set, and HSE06 was run on the result. A gap lies between a cell's highest filled and lowest empty levels at Γ. The gap without tail states leaves about four orbitals per hundred atoms out of each band. The formation energy is from the elements' crystals, with no correction. The quench is many orders of magnitude faster than any real melt's, and the glass has no hydrogen or pores, so a deposited film may be denser or lighter. This composition may crystallise or unmix when it is really melted. In tests r²SCAN-D3 lowered the potential's resting cells by 20 to 75 meV/atom, so the potential's structures are approximate.", "check_against_measurements": "None of these values has been checked against measurements.", "atoms_in_the_cell": {"As": 16, "Ge": 20, "Se": 28, "Si": 11, "Te": 8}, "shows_crystalline_order": false, "formation_energy_ev_per_atom": -0.101, "r2scan_gap_ev": 0.16, "r2scan_gap_without_tail_states_ev": 1.346, "hse06_gap_ev": 0.298, "hse06_gap_without_tail_states_ev": 1.702, "relaxation": {"converged": true, "steps": 9, "energy_change_ev": -1.302, "largest_force_left_ev_per_angstrom": 0.044}, "structure_from_the_learned_potential": {"cubic_cell_side_angstrom": 13.387, "positions_angstrom": {"As": [[2.605, 10.153, 1.993], [0.512, 12.556, 5.346], [1.785, 0.071, 12.691], [7.327, 2.418, 2.141], [3.394, 12.913, 10.859], [2.13, 12.474, 8.775], [9.386, 6.233, 7.269], [8.043, 7.437, 10.336], [3.651, 4.864, 11.979], [4.889, 6.476, 10.495], [10.836, 11.615, 4.826], [12.931, 13.374, 1.928], [8.225, 5.244, 9.217], [5.999, 0.761, 3.362], [3.564, 10.504, 11.519], [2.769, 1.226, 7.643]], "Ge": [[7.201, 11.972, 3.022], [1.887, 11.055, 13.26], [6.878, 12.34, 10.406], [2.03, 7.346, 5.218], [3.794, 7.944, 0.672], [8.417, 11.159, 5.079], [5.439, 2.621, 9.669], [5.838, 4.949, 8.795], [10.16, 0.974, 10.227], [1.568, 5.929, 11.162], [10.614, 13.151, 2.895], [5.386, 2.563, 0.269], [9.587, 2.026, 3.199], [5.082, 11.18, 1.722], [2.555, 9.558, 9.077], [9.876, 8.185, 8.816], [9.888, 10.747, 8.605], [0.541, 11.356, 3.106], [2.796, 7.067, 9.327], [5.369, 6.002, 6.486]], "Se": [[12.474, 2.843, 4.654], [5.131, 4.103, 4.911], [2.891, 5.864, 7.188], [4.316, 11.907, 5.132], [7.173, 5.251, 13.176], [2.509, 1.731, 3.918], [3.243, 2.957, 10.565], [10.52, 3.572, 1.609], [6.012, 8.245, 1.886], [1.489, 9.481, 6.586], [11.588, 1.168, 12.245], [4.32, 8.296, 4.77], [8.792, 3.002, 5.264], [10.524, 4.709, 11.796], [11.274, 4.765, 7.785], [3.119, 6.088, 2.18], [9.535, 7.767, 0.536], [12.812, 6.184, 2.935], [0.764, 3.487, 1.087], [12.297, 10.888, 8.313], [4.626, 0.288, 1.381], [0.189, 4.22, 10.313], [8.968, 12.232, 1.407], [4.8, 9.816, 8.143], [11.931, 7.694, 10.041], [0.525, 7.107, 12.974], [5.156, 1.029, 7.896], [8.141, 6.046, 3.542]], "Si": [[13.197, 12.749, 9.299], [12.5, 3.947, 2.617], [11.695, 5.444, 9.94], [3.702, 9.94, 6.177], [7.648, 6.769, 1.411], [8.973, 6.355, 12.234], [0.311, 1.057, 3.918], [1.038, 5.743, 1.365], [13.074, 12.944, 11.661], [2.677, 0.096, 5.53], [7.188, 4.001, 3.948]], "Te": [[7.912, 8.826, 5.832], [8.331, 12.536, 7.312], [6.002, 10.674, 12.56], [12.784, 10.619, 12.598], [6.999, 1.533, 11.57], [11.895, 9.724, 3.397], [9.487, 11.66, 11.05], [12.114, 1.334, 8.291]]}}, "structure_relaxed_by_dft": {"cubic_cell_side_angstrom": 13.387, "positions_angstrom": {"As": [[2.896, 10.234, 1.93], [0.453, 12.651, 5.549], [1.997, 0.135, 12.6], [7.219, 2.39, 2.126], [3.491, 12.805, 10.728], [2.214, 12.504, 8.651], [9.189, 6.298, 7.391], [7.997, 7.683, 10.504], [3.594, 4.749, 12.012], [4.74, 6.447, 10.585], [10.803, 11.54, 4.892], [12.913, 0.019, 1.962], [8.069, 5.46, 9.43], [5.969, 0.769, 3.449], [3.547, 10.389, 11.374], [2.794, 1.341, 7.616]], "Ge": [[7.254, 12.013, 3.052], [2.055, 11.124, 13.199], [6.737, 12.432, 10.521], [1.966, 7.4, 5.241], [3.817, 7.935, 0.723], [8.371, 10.999, 5.134], [5.398, 2.734, 9.645], [5.754, 5.067, 8.8], [10.252, 1.264, 10.291], [1.529, 5.781, 11.094], [10.621, 13.059, 2.931], [5.401, 2.324, 0.239], [9.525, 1.936, 3.106], [5.265, 11.21, 1.59], [2.381, 9.539, 9.041], [9.834, 8.194, 8.921], [9.976, 10.78, 8.717], [0.593, 11.475, 3.27], [2.7, 7.058, 9.305], [5.198, 6.159, 6.52]], "Se": [[12.433, 2.856, 4.572], [5.125, 4.237, 4.84], [2.714, 5.797, 7.178], [4.349, 11.954, 5.266], [7.264, 5.291, 13.165], [2.511, 1.678, 3.855], [3.259, 2.76, 10.677], [10.473, 3.409, 1.502], [5.996, 8.197, 1.996], [1.488, 9.567, 6.58], [11.767, 1.2, 12.241], [4.206, 8.346, 4.684], [8.64, 2.758, 5.201], [10.627, 4.902, 11.797], [11.02, 4.761, 7.772], [3.099, 6.112, 2.18], [9.533, 7.846, 0.671], [12.746, 6.097, 2.854], [0.775, 3.462, 1.025], [12.376, 10.814, 8.516], [4.567, 0.237, 1.501], [0.159, 4.119, 10.094], [8.995, 12.123, 1.392], [4.748, 9.632, 8.218], [12.065, 7.701, 9.741], [0.564, 7.062, 12.909], [5.179, 1.117, 7.868], [8.435, 5.827, 3.436]], "Si": [[13.294, 12.79, 9.283], [12.448, 3.868, 2.495], [11.721, 5.452, 9.842], [3.733, 9.919, 6.221], [7.669, 6.776, 1.48], [9.04, 6.504, 12.26], [0.306, 1.041, 3.967], [1.034, 5.725, 1.325], [13.238, 12.972, 11.651], [2.651, 0.123, 5.554], [7.163, 4.011, 3.932]], "Te": [[7.742, 8.694, 5.724], [8.427, 12.433, 7.371], [6.039, 10.583, 12.5], [12.974, 10.595, 12.591], [7.041, 1.61, 11.579], [11.97, 9.753, 3.425], [9.467, 11.898, 11.046], [12.02, 1.242, 8.219]]}}, "run_times": ["a learned potential's quench at 0.5 K/ps in LAMMPS, 4 melts to a run, 4 runs (399 to 401 atoms): 6,719 to 6,916 s each on 4 vCPUs (AMD EPYC).", "a learned potential's quench of 6 small cells in LAMMPS (83 atoms): 254 s on 4 vCPUs (AMD EPYC).", "r²SCAN-D3 relaxation, 6 runs (78 to 84 atoms): 83 to 316 s each on 16 vCPUs (AMD EPYC, Intel Xeon).", "r²SCAN-D3 single point, 6 runs (78 to 84 atoms): 10 to 17 s each on 16 vCPUs (AMD EPYC, Intel Xeon).", "HSE06 single point, 6 runs (78 to 84 atoms): 31 to 65 s each on 16 vCPUs (AMD EPYC, Intel Xeon)."]}